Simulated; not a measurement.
{"material": "P6₃/mmc NiAs(10-10) on F-43m GaSb(110)", "family": "metals on semiconductors and insulators", "design": {"substrate": "GaSb", "film": "NiAs", "fit": 1}, "method": "One abrupt interface between two stoichiometric slabs in vacuum, at 0 K, with the film strained to the substrate. Indices are on the axes of each space group's standard setting. Each crystal was relaxed beforehand in r²SCAN+rVV10 in VASP. The learned potential PET-MAD ranked its faces and endings, and with D3 chose the arrangement, and but for magnetic metals and some other magnets set the film's thinning and inner displacements and each slab's far face, which DFT holds as they are. r²SCAN+rVV10 in our DFT code (PAW, 480 eV, dipole correction) relaxed up to 6 Å on each side of the interface, and the same atoms of each slab alone, for up to three pairs of endings. The values are those of the pair with the highest work of separation less the cost of its two cuts, which is the potential's less what the bare slabs gain in DFT. Band edges are those of the unstrained bulk crystals in HSE06, plus any spin–orbit shift from r²SCAN in VASP, lined up by the atoms' potentials in each slab's middle, and followed to the interface along any field there.", "check_against_measurements": {"summary": "The barriers were compared with published measurements on 249 pairs, whatever face was measured and with a pair's two barriers related by its measured gap, and were 0.45 eV off for electrons and 0.53 for holes (root mean square), with the largest misses on wide gaps. Their differences between two substrates under one metal beat predicting none, though for electrons only narrowly without the gaps of over 5 eV, but those between two metals on one substrate didn't: they were 0.44 eV off against 0.38, though 70% of those measured at 0.2 eV or more had the right sign. The works were compared with those of 62 pairs, mostly from liquid drops on ceramics or glass and then raised by 28% (the median by which the solid metals' calculated surface energies exceed their liquids' measured surface tensions), and were 0.76 J/m² too high on average, most of all on nitrides, SiC and diamond, and their differences were worse than predicting none (1.04 against 0.54 J/m²). The dipole is unchecked. Where two metals' barriers were calculated to differ by 0.65 eV or more, the measured difference was typically a third of that, so a ranking of metals is the calculation's, and may not hold in real contacts. The 25 electron barriers that were calculated at 0.6 eV or less, with 1.5 eV or more for holes, were 0.5 eV too low on average. About a fifth of the library was added after this comparison: most of its magnets, ordered alloys and semimetals, every crystal of over 24 atoms, and those with Pr, Nd or a noble gas. Eleven electron barriers with those metals, seven of them Cr's, were then 0.77 eV off, or 0.43 without Cr on BN, which was 2.2 eV too low. Three more were stopped unfinished.", "properties": {"electron barrier": {"bar": "missed, with an error in a change of substrate of 0.63 eV, against a bar of 0.40 and 1.31 for predicting no change", "least_change_taken_as_resolved": "0.65 eV"}, "hole barrier": {"bar": "missed, with an error in a change of substrate of 0.80 eV, against a bar of 0.40 and 1.71 for predicting no change", "least_change_taken_as_resolved": "0.8 eV"}}, "failed": {"a barrier's change between two metals on one substrate": "an error of 0.44 eV, against a bar of 0.40 and 0.38 for predicting no change", "work of separation": "an error in a change of 1.04 J/m², against a bar of 0.45 and 0.54 for predicting no change"}}, "known_limit": "Against measurements of liquid metals on crystals with a gap, this method's works of separation did worse than predicting no change. They are those of ideal, clean faces, and can be many times the measured ones, above all on diamond, SiC and nitrides. Our DFT code often warns that a k-mesh, which is shifted off Γ, lacks the crystal's symmetry. For 107 bulk crystals with that warning, the HSE06 gaps were within 0.1 eV of VASP's. Its effect on the slabs is untested.", "warnings": ["Nothing tests how far the two crystals would react in time, or whether this interface could be grown. Other faces, endings or oxygen contents can give very different values."], "substrate": {"formula": "GaSb", "space_group": "F-43m", "lattice_lengths_A": [6.11, 6.11, 6.11], "face": "(110)", "cells_in_the_ending": 1, "outer_planes_before_relaxing": "GaSb, GaSb at 2.2 Å", "on_the_relaxed_bare_face": "each element's outermost atom lies at a depth of 0.0 Å for Sb and 0.8 Å for Ga", "hse06_gap_eV": 0.61, "r2scan_rvv10_gap_without_spin_orbit_coupling_eV": 0.49, "spin_orbit_coupling_included": true, "bare_ionisation_energy_eV": 4.56, "bare_electron_affinity_eV": 3.95}, "film": {"formula": "NiAs", "space_group": "P6_3/mmc", "lattice_lengths_A": [3.593, 3.593, 4.999], "face": "(10-10)", "cells_in_the_ending": 1, "outer_planes_before_relaxing": "As, Ni₂ at 1.0 Å, As at 2.1 Å", "on_the_relaxed_bare_face": "each element's outermost atom lies at a depth of 0.0 Å for As and 1.1 Å for Ni", "note": "The lattice lengths are the unstrained crystal's, and the bare levels the strained film's.", "bare_work_function_eV": 5.1}, "fit": "3 cells of NiAs(10-10) on 2 of GaSb(110), with [1-21-3] along [001], in 52.8 Å² and 92 atoms; the film is strained by −0.2% and −1.8% in the plane and +1.2% along its normal", "values": {"electron_barrier_eV": 0.58, "hole_barrier_eV": 0.03, "work_of_separation_J_per_m2": 0.8, "shortest_distance_across_A": 2.51, "interface_dipole_eV": 0.57}, "standard_errors": {}, "definitions": {"electron_barrier_eV": "The substrate's conduction edge less the Fermi level.", "hole_barrier_eV": "The Fermi level less the substrate's valence edge.", "work_of_separation_J_per_m2": "The energy to part the interface into two relaxed slabs, with the film still strained.", "shortest_distance_across_A": "The shortest distance between an atom of the substrate and one of the film.", "interface_dipole_eV": "How far joining raises the film's levels against the substrate's, from where a common vacuum level puts them."}, "search": ["the learned potential PET-MAD, with D3's dispersion, relaxed 32 placings, and has a work of separation of 0.98 J/m² for this one", "GaSb ends, before relaxing and in one cell of its face, in GaSb, GaSb at 2.2 Å", "NiAs ends, before relaxing and in one cell of its face, in As, Ni₂ at 1.0 Å, As at 2.1 Å"], "other_endings": [], "bonding": "shortest distance across 2.51 Å (As–Ga, the film's atom first); contacts within 1.17 times their covalent radii and 0.7 Å of both atoms' shortest: As–Ga 3.8 per nm² at 2.51–2.52 Å, As–Sb 1.9 per nm² at 2.65 Å", "structure": {"cell_A": [[0.0, 6.11, 0.0], [-8.64, 0.0, 0.0], [0.0, 0.0, 50.4]], "symbols": "Ga Sb Ga Sb Ga Sb Ga Sb Ga Sb Ga Sb Ga Sb Ga Sb Ga Sb Ga Sb Ga Sb Ga Sb Ga Sb Ga Sb Ga Sb Ga Sb Ga Sb Ga Sb Ga Sb Ga Sb Ga Sb Ga Sb As Ni Ni As As Ni Ni As As Ni Ni As As Ni Ni As As Ni Ni As As Ni Ni As As Ni Ni As As Ni Ni As As Ni Ni As As Ni Ni As As Ni Ni As As Ni Ni As", "substrate_atoms": 44, "positions_from_the_learned_potential_A": [[-0.01, 0.46, 8.32], [-2.17, 1.74, 7.54], [-2.16, 3.03, 9.88], [-8.64, 4.57, 10.0], [-4.32, 0.01, 12.15], [-2.16, 1.55, 12.11], [-2.16, 3.05, 14.29], [-4.32, 4.58, 14.29], [-4.32, 0.0, 16.45], [-2.16, 1.53, 16.45], [-2.16, 3.05, 18.61], [-4.32, 4.58, 18.61], [-4.32, 0.0, 20.77], [-2.16, 1.53, 20.77], [-2.16, 3.05, 22.93], [-4.32, 4.58, 22.93], [-4.31, 0.02, 25.07], [-2.16, 1.55, 25.11], [-2.21, 3.11, 27.28], [-4.37, 4.61, 27.22], [-4.6, 6.02, 29.45], [-2.27, 1.32, 29.24], [-4.33, 0.46, 8.32], [-6.49, 1.74, 7.54], [-6.48, 3.03, 9.88], [-4.32, 4.57, 10.0], [-8.64, 0.01, 12.15], [-6.48, 1.55, 12.11], [-6.48, 3.05, 14.29], [0.0, 4.58, 14.29], [0.0, 0.0, 16.45], [-6.48, 1.53, 16.45], [-6.48, 3.05, 18.61], [0.0, 4.58, 18.61], [0.0, 0.0, 20.77], [-6.48, 1.53, 20.77], [-6.48, 3.05, 22.93], [0.0, 4.58, 22.93], [-0.02, 6.07, 25.12], [-6.5, 1.5, 25.08], [-6.44, 2.99, 27.24], [-8.6, 4.53, 27.29], [-8.49, 0.24, 29.18], [-6.41, 1.86, 29.62], [-2.12, 5.35, 42.86], [-4.26, 5.38, 41.77], [-2.86, 1.25, 41.78], [-3.56, 3.32, 40.93], [-3.55, 0.26, 39.78], [-5.72, 0.26, 38.78], [-4.27, 2.3, 38.78], [-2.11, 2.3, 37.72], [-2.11, 5.35, 36.71], [-4.29, 5.36, 35.65], [-2.84, 1.27, 35.64], [-3.54, 3.32, 34.65], [-3.69, 0.2, 33.5], [-2.84, 4.33, 32.6], [-1.5, 0.33, 32.77], [-2.03, 2.36, 31.63], [-5.0, 1.28, 42.86], [-7.14, 1.31, 41.77], [-5.74, 3.28, 41.78], [-6.44, 5.35, 40.93], [-6.43, 2.3, 39.78], [-8.6, 2.29, 38.78], [-7.15, 4.34, 38.78], [-4.99, 4.33, 37.72], [-4.99, 1.28, 36.71], [-7.14, 1.28, 35.65], [-5.71, 3.31, 35.68], [-6.45, 5.34, 34.64], [-6.38, 2.33, 33.58], [-5.87, 0.31, 32.59], [-4.23, 2.31, 32.63], [-4.91, 4.49, 31.46], [-7.88, 3.31, 42.86], [-1.38, 3.35, 41.77], [-8.62, 5.32, 41.78], [-0.68, 1.28, 40.93], [-0.67, 4.33, 39.78], [-2.84, 4.33, 38.78], [-1.39, 0.26, 38.78], [-7.87, 0.26, 37.72], [-7.87, 3.31, 36.71], [-1.39, 3.31, 35.7], [-8.6, 5.35, 35.65], [-0.66, 1.31, 34.69], [-0.64, 4.32, 33.53], [-8.5, 2.18, 32.63], [-7.07, 4.29, 32.6], [-8.11, 6.1, 31.63]], "relaxed_positions_A": [[-0.01, 0.46, 8.32], [-2.17, 1.74, 7.54], [-2.16, 3.03, 9.88], [-8.64, 4.57, 10.0], [-4.32, 0.01, 12.15], [-2.16, 1.55, 12.11], [-2.16, 3.05, 14.29], [-4.32, 4.58, 14.29], [-4.32, 0.0, 16.45], [-2.16, 1.53, 16.45], [-2.16, 3.05, 18.61], [-4.32, 4.58, 18.61], [-4.32, 0.0, 20.77], [-2.16, 1.53, 20.77], [-2.16, 3.05, 22.93], [-4.32, 4.58, 22.93], [-4.31, 0.04, 25.07], [-2.15, 1.55, 25.1], [-2.21, 3.1, 27.26], [-4.35, 4.62, 27.22], [-4.56, 6.02, 29.47], [-2.28, 1.36, 29.26], [-4.33, 0.46, 8.32], [-6.49, 1.74, 7.54], [-6.48, 3.03, 9.88], [-4.32, 4.57, 10.0], [-8.64, 0.01, 12.15], [-6.48, 1.55, 12.11], [-6.48, 3.05, 14.29], [0.0, 4.58, 14.29], [0.0, 0.0, 16.45], [-6.48, 1.53, 16.45], [-6.48, 3.05, 18.61], [0.0, 4.58, 18.61], [0.0, 0.0, 20.77], [-6.48, 1.53, 20.77], [-6.48, 3.05, 22.93], [0.0, 4.58, 22.93], [-0.01, 6.07, 25.12], [-6.5, 1.5, 25.08], [-6.43, 3.0, 27.25], [-8.6, 4.53, 27.29], [-8.5, 0.28, 29.15], [-6.37, 1.85, 29.65], [-2.03, 5.57, 42.84], [-4.17, 5.61, 41.76], [-2.77, 1.47, 41.76], [-3.47, 3.54, 40.92], [-3.47, 0.48, 39.77], [-5.63, 0.48, 38.77], [-4.18, 2.52, 38.77], [-2.03, 2.52, 37.71], [-2.03, 5.57, 36.7], [-4.22, 5.57, 35.65], [-2.74, 1.47, 35.57], [-3.45, 3.52, 34.64], [-3.73, 0.3, 33.47], [-2.81, 4.53, 32.55], [-1.57, 0.67, 32.75], [-1.81, 2.7, 31.5], [-4.91, 1.5, 42.84], [-7.05, 1.53, 41.76], [-5.65, 3.51, 41.76], [-6.35, 5.58, 40.92], [-6.35, 2.52, 39.77], [-8.51, 2.52, 38.77], [-7.06, 4.56, 38.77], [-4.91, 4.56, 37.71], [-4.91, 1.5, 36.7], [-7.05, 1.51, 35.64], [-5.62, 3.54, 35.65], [-6.37, 5.59, 34.62], [-6.22, 2.56, 33.55], [-5.91, 0.56, 32.47], [-3.98, 2.39, 32.64], [-4.92, 4.53, 31.47], [-7.79, 3.54, 42.84], [-1.29, 3.57, 41.76], [-8.53, 5.54, 41.76], [-0.59, 1.5, 40.92], [-0.58, 4.56, 39.77], [-2.75, 4.55, 38.77], [-1.3, 0.49, 38.77], [-7.79, 0.48, 37.71], [-7.79, 3.54, 36.7], [-1.31, 3.53, 35.71], [-8.53, 5.58, 35.62], [-0.55, 1.55, 34.64], [-0.62, 4.54, 33.52], [-8.32, 2.28, 32.53], [-7.05, 4.49, 32.66], [-8.18, 6.21, 31.64]], "largest_force_eV_per_A": 0.051}, "run_times": ["structure search with the learned potential PET-MAD and D3 (92 atoms): 144 s on 16 vCPUs (AMD EPYC).", "r²SCAN+rVV10 potentials and edges of a bulk crystal in our DFT code (2 atoms): 4 s on 16 vCPUs (AMD EPYC).", "HSE06 band edges of a bulk crystal in our DFT code (2 atoms): 8 s on 16 vCPUs (AMD EPYC).", "r²SCAN+rVV10 relaxation of a slab in our DFT code, 3 runs (44 to 92 atoms): 63 to 1,295 s each on 16 vCPUs (Intel Xeon).", "r²SCAN+rVV10 single point of a slab in our DFT code, 3 runs (44 to 92 atoms): 31 to 432 s each on 16 vCPUs (AMD EPYC, Intel Xeon)."]}